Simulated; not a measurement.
{"formula": "La3Pt2Ga3", "space_group": "P-62m", "property": "orbital make-up of the electronic states", "method": {"name": "r²SCAN, with Löwdin's projections of the states", "program": "our DFT code", "known_error": "In our tests on 61 crystals, our DFT code and VASP agreed within 0.05 eV on a centre and 1 point on a share nine times in ten, but another choice of orbitals often changes a share by 10 to 60% of itself, and typically moves a centre by 0.1 eV, or by 0.3 for an early metal's d and 0.7 for a metal's p."}, "notes": ["Our DFT code projects the states on free atoms' orbitals, made orthogonal by Löwdin's method, and our own script averages over energy, so counts and shares are approximate.", "A shell's centre is the mean energy of the middle 80% of its filled states, over all its element's atoms, and its marks are the means around their 10% and 90% points. Its count includes its share of the bonds, so a formally empty shell has one too.", "Energies are from the Fermi level, and states are counted down to −12 eV, or −17 for La 5d, Ga 4s and Ga 4p. A shell may have gaps between its marks, so its centre is a mean and needn't be a level. Weight in a distant band can pull a mark far out, and the centre too.", "Densities of states are of both spins, and are converged to about 5%, except beside narrow peaks and in dips. Those at the Fermi level are averaged over about 0.1 eV, so beside a steep edge they take in its tail.", "The rest of the states lies in shells that aren't named, such as most elements' outer s, or in no orbital, as between the atoms. Most metals' empty p shells aren't projected on, so their neighbours' counts and shares take in part of that weight.", "The d shell of La is wide enough to take in part of the neighbours' states, so its weight in the filled states and at the Fermi level can be too high.", "The f shell of La is empty in the free atom, so its count is mixed in from other states, and its weight in the filled states and at the Fermi level depends much on the projection.", "These states are calculated without spin–orbit coupling, which would split Pt 5d."], "caution": "The crystal's structure or ground state is in some doubt; see the notes after the results.", "structure": {"cell": {"a": 7.471, "c": 3.986}, "sites": [["La", "3f", 0.4029, 0, 0], ["Pt", "2d", "1/3", "2/3", 0.5], ["Ga", "3g", 0.7765, 0, 0.5]], "relaxed_in": "r²SCAN", "starting_structure": "a guess, made by putting other elements into a known structure and scaling its cell"}, "values": {"filled_shells": {"La 5d": {"electrons_per_atom": 2.1, "centre_eV": -2.59, "lower_mark_eV": -5.8, "upper_mark_eV": -0.3}, "La 4f": {"electrons_per_atom": 0.2, "centre_eV": -1.94, "lower_mark_eV": -4.1, "upper_mark_eV": -0.2}, "Pt 5d": {"electrons_per_atom": 8.9, "centre_eV": -3.39, "lower_mark_eV": -4.1, "upper_mark_eV": -2.4}, "Ga 4s": {"electrons_per_atom": 1.2, "centre_eV": -5.77, "lower_mark_eV": -7.6, "upper_mark_eV": -2.1}, "Ga 4p": {"electrons_per_atom": 2.0, "centre_eV": -2.05, "lower_mark_eV": -5.8, "upper_mark_eV": -0.2}}, "states_at_the_fermi_level_per_eV_per_atom": 0.69, "mean_states_per_eV_per_atom_in_ranges_from_the_fermi_level": {"−1.5 to 0 eV": 0.61, "−0.3 to 0 eV": 0.8, "0 to 0.3 eV": 0.53, "0 to 1.5 eV": 0.65}, "shares_at_the_fermi_level_percent": {"La 5d": 38, "Ga 4p": 37, "Pt 5d": 7, "La 4f": 7, "Ga 4s": 3, "the rest": 9}, "states_at_the_fermi_level_per_eV_per_atom_of_its_element": {"La 5d": 0.69, "La 4f": 0.12, "Pt 5d": 0.19, "Ga 4s": 0.046, "Ga 4p": 0.68}}, "ground_state": {"method": "r²SCAN", "program": "our DFT code", "energy_above_hull_meV_per_atom": 160, "magnetic_order": "none"}, "notes_on_the_results": {"notes": ["Within 1.5 eV of the Fermi level the density of states, per eV and atom and averaged over about 0.1 eV, is highest (1.02) at +1.00 eV. Within 1.5 eV of the Fermi level it is lowest (0.18) at the lower end of that range.", "The remaining notes are on the crystal's structure and ground state.", "Started from a learned potential's guess instead, DFT relaxes the crystal into another form, with space group P-62m and 25.42 Å³ per atom, which is 17 meV per atom lower, and which the energy above the hull doesn't count."]}, "run_times": {"this_property": ["Our DFT code, r²SCAN single point with density of states (8 atoms, 324 k-points, 1,700-point k-mesh for the density of states): 80 s on 4 vCPUs (AMD EPYC)."]}}